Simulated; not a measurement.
{"reaction": "ZrCl4 + H2O2 → Zr(OOH)Cl3 + HCl", "what": "Protolysis in the gas: the OOH of H2O2 takes the place of Cl on Zr, and that leaves with its H.", "about": "One reaction of two uncharged molecules in the gas. The first is a precursor for atomic layer or chemical vapour deposition, a fragment of one or the product of its earlier exchanges, and the other a co-reactant, etchant, by-product or radical that it may meet. Such reactions run where doses overlap, and are only analogues of those on a surface. The reaction was listed by rule, so the same pair may react faster in another way, and its molecules may never have been made. Each is taken as a monomer, though some, such as BH3 and many of Al's, dimerise. Formulas show which atoms are joined, and no multiple bonds.", "method": {"program": "PySCF 2.15.1, in Gaussian basis sets with density fitting. Elements beyond Kr have scalar-relativistic core potentials, and lighter ones no relativity.", "search": "The learned potential OrbMol-v2 searched each molecule's shapes, conformers and spins. It sought the path from random guesses with the bonds half made, and by drawing the free molecules together, and followed each saddle down on both sides. Isomers of one complex are taken to interconvert freely.", "structures": "The lowest few forms of each molecule and the lowest path's saddles were relaxed in ωB97X-D3(BJ), in def2-TZVP with def2-SVP on C and H. So were that path's intermediates, and the reactants' complex and the deepest one where the potential binds them by over 34 kJ/mol, in one whole spin. That functional also gave the harmonic vibrations (by finite differences), the dipoles, the Mayer bond orders and the Hirshfeld charges, whose free atoms are spherical, spin-restricted Hartree–Fock ones.", "energies": "Single points on those structures in def2-TZVPD, with no counterpoise correction. ωB97M-V is the main method, and each molecule has the spin that is lowest in it. Open shells are unrestricted, and so is a singlet saddle, pair's complex or molecule with a partly filled d shell, where ωB97X-D3(BJ) finds that lower. Those states were tested for stability only in that functional, from which the others start. The d⁰ molecules of Cr, Ru and Os were tested too, unless a doubt says otherwise, but are taken as open shells only where all four functionals prefer that by 8 kJ/mol or more, since exact exchange favours it. Other singlet molecules are restricted and untested. r²SCAN has no exact exchange, and usually puts barriers too low. Spin–orbit coupling is left out, but for the levels of free O, OH and halogen atoms, which are from separate first-order PBE0 runs in our DFT code.", "CCSD(T)": "On restricted Hartree–Fock orbitals with a frozen core, in def2-TZVPP, plus MP2's change on going to def2-QZVPP. It isn't extrapolated to a complete basis. Transition metals' outer s and p shells, and the d shells of Ga to Br and In to I, are correlated in these valence bases with no counterpoise correction, which overbinds their saddles and complexes (by up to 26 kJ/mol, or 39%, in a few tests in MP2).", "thermal_terms": "Ideal gases at 1 bar, of rigid rotors with unscaled harmonic vibrations, each in one conformer. The entropy of modes under about 100 cm⁻¹ is damped by Grimme's formula. All the methods share these terms.", "rates": "Transition-state theory from the free reactants over each saddle, with Eckart's tunnelling. That is in series with their meeting, as hard spheres 5 Å across, and with the products' parting, by detailed balance with such a meeting (or for a single product, with its falling apart at kT/h). They're forward rates, in the limit of high pressure, with any complex in a steady state. An error of 10 kJ/mol changes one eightfold at 300 °C. The shared entropies' error can be tenfold too, and isn't in the spread."}, "known_errors": ["Against measurements on small molecules, ωB97M-V missed three of our five marks. Its reaction enthalpies are off by 7 kJ/mol on average (8%) in 27 cases with no transition metal, which passed, and by 20 (24%) in 14 with one, which missed. Its 16 rates of abstraction are off threefold on average, which passed. Its 12 other rates are off twentyfold, and their changes between like cases by 106%, which missed. The worst are its only two of transition metals: Ti(NMe2)4 with NH3 is ten million times too slow, for no known reason, and Fe(CO)4 with H2, which changes spin, 20,000 times too fast. Its 20 activation energies are off by 7 kJ/mol (42%), which missed. In that order CCSD(T), which lacks that Ti case, is off by 6%, 16%, elevenfold, eightfold and 21%. Four more cases have no calculated rate. Nearly all the rates are of silanes and germanes, and none is of Mo, W, Ru, Rh or Ir, nor of an exchange between centres, a silylation, an addition to an oxo or a transfer of O.", "In 47 random cases with a rate, most of them small, a separate search from other random starts gave one over ten times higher in 1 (2%), by 300,000 times, and over ten times lower in 2.", "DFT refines only the potential's lowest saddle for a stage, unless that fails. "], "molecules": {"ZrCl4": {"spin": "singlet", "reacting_bonds": ["Zr–Cl 2.31 Å, order 1.12"], "charges_e": ["Zr +0.63"], "dipole_D": 0.01, "symmetry_number": 12}, "H2O2": {"spin": "singlet", "reacting_bonds": ["H–O 0.97 Å, order 0.98"], "dipole_D": 1.85, "symmetry_number": 2}, "Zr(OOH)Cl3": {"spin": "singlet", "reacting_bonds": ["Zr–O 1.99 Å, order 0.86; summed over that group's 2 donor atoms, 1.21"], "charges_e": ["Zr +0.65"], "dipole_D": 2.52, "symmetry_number": 1}, "HCl": {"spin": "singlet", "reacting_bonds": ["H–Cl 1.28 Å, order 0.99"], "dipole_D": 1.26, "symmetry_number": 1}}, "reaction_enthalpy_at_298_K_kJ_mol": {"ωB97M-V": -2.8, "PW6B95-D3(BJ)": 2.8, "PBE0-D3(BJ)": 5.9, "r²SCAN-D4": -5.3, "CCSD(T)": -7.0, "range": "12.9 kJ/mol, of values near zero", "signs": "differ"}, "of_which_zero_point_kJ_mol": -9.0, "reaction_entropy_at_298_K_J_mol_K": -1.8, "ωB97M-V_reaction_free_energy_at_1_bar_kJ_mol": {"100 °C": -2.1, "200 °C": -1.9, "300 °C": -2.0, "400 °C": -2.1}, "paths": [{"whole_spin": "singlet", "tries": 224, "path": "The lowest found. A lower one may exist.", "stages": [{"saddle_between": "the reactants' complex and the products' complex, by descents in DFT", "imaginary_mode_cm-1": "455i", "enthalpy_over_the_free_reactants_at_298_K_kJ_mol": {"ωB97M-V": -4.6, "PW6B95-D3(BJ)": 1.4, "PBE0-D3(BJ)": -2.1, "r²SCAN-D4": -18.1, "CCSD(T)": -8.1, "range": "19.5 kJ/mol, of values near zero", "signs": "too near zero to tell"}, "of_which_zero_point_kJ_mol": -6.4, "entropy_at_298_K_J_mol_K": -158.9, "parting": ["Zr–Cl 2.72 Å, order 0.47", "H–O 1.41 Å, order 0.25"], "forming": ["Zr–O 2.15 Å, order 0.55; summed over that group's 2 donor atoms, 0.88", "H–Cl 1.42 Å, order 0.67"], "charge_on_the_first_reactants_atoms_e": -0.07, "structure_Å": "Zr 0.00 0.00 0.00; Cl -0.42 2.18 0.68; Cl -1.71 -1.19 1.07; Cl 1.91 -0.86 1.02; Cl 1.60 0.91 -2.00; O -0.29 -1.47 -1.72; H -1.07 -2.03 -1.59; O -0.88 -0.17 -1.95; H 0.31 0.46 -2.38"}], "lowest_complexes_found": [{"what": "the reactants' complex", "enthalpy_over_the_free_reactants_at_298_K_kJ_mol": {"ωB97M-V": -60.1, "PW6B95-D3(BJ)": -54.6, "PBE0-D3(BJ)": -55.4, "r²SCAN-D4": -59.7, "range": "5.5 kJ/mol, 10% of their mean size", "signs": "agree"}, "entropy_at_298_K_J_mol_K": -142.5, "parting": ["Zr–Cl 2.37 Å, order 0.96", "H–O 0.98 Å, order 0.93"], "forming": ["Zr–O 2.38 Å, order 0.26; summed over that group's 2 donor atoms, 0.29", "H–Cl 2.31 Å, order 0.07"], "charge_on_the_first_reactants_atoms_e": -0.15}]}], "rates": {"°C": [100, 200, 300, 400], "log10_rate_constant_cm3_per_molecule_and_s": {"ωB97M-V": [-14.1, -14.1, -14.0, -13.9], "PW6B95-D3(BJ)": [-14.9, -14.7, -14.5, -14.3], "PBE0-D3(BJ)": [-14.4, -14.3, -14.2, -14.1], "r²SCAN-D4": [-12.2, -12.6, -12.7, -12.9], "CCSD(T)": [-13.6, -13.7, -13.7, -13.6], "range": [2.7, 2.1, 1.8, 1.4]}, "ωB97M-V_log10_chance_per_collision": [-4.7, -4.7, -4.7, -4.6], "ωB97M-V_limited_at_300_°C_by": "a saddle", "ωB97M-V_tunnelling_factor_at_the_highest_saddle": [1.0, 1.0, 1.0, 1.0]}, "run_times": ["search over shapes, conformers and spins, with the learned potential OrbMol-v2, 4 runs (2 to 7 atoms): 10 to 20 s each on 4 vCPUs (AMD EPYC, Intel Xeon).", "ωB97X-D3(BJ) relaxations and vibrations, and single points in four functionals, in PySCF, 2 runs (5 to 7 atoms): 164 to 271 s each on 8 vCPUs (AMD EPYC).", "ωB97X-D3(BJ) relaxations and vibrations, and single points in four functionals, in PySCF, 2 runs (2 to 4 atoms): 8 to 23 s each on 4 vCPUs (AMD EPYC).", "search for a reaction's path, with the learned potential OrbMol-v2, 2 runs (9 atoms): 215 to 398 s each on 16 vCPUs (AMD EPYC).", "ωB97X-D3(BJ) saddle search and vibrations, and single points in four functionals, in PySCF (9 atoms): 1,679 s on 8 vCPUs (AMD EPYC).", "ωB97X-D3(BJ) relaxation of a complex, its vibrations, and single points in four functionals, in PySCF (9 atoms): 825 s on 8 vCPUs (AMD EPYC).", "CCSD(T) in a triple-zeta basis, and MP2 in that and a quadruple-zeta one, in PySCF (9 atoms): 2,370 s on 16 vCPUs (AMD EPYC).", "CCSD(T) in a triple-zeta basis, and MP2 in that and a quadruple-zeta one, in PySCF, 2 runs (5 to 7 atoms): 273 to 962 s each on 8 vCPUs (AMD EPYC, Intel Xeon).", "CCSD(T) in a triple-zeta basis, and MP2 in that and a quadruple-zeta one, in PySCF, 2 runs (2 to 4 atoms): 4 to 10 s each on 4 vCPUs (AMD EPYC)."]}